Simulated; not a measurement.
{"title": "Ordered monolayers of R–C≡CH (R = phenyl) on bare Co(0001)", "method": "Plane-wave PAW DFT in VASP 6.6.1, at 0 K with no vibrations. rev-vdW-DF2 relaxed the structures, and r²SCAN+rVV10, optB88-vdW and BEEF-vdW are single points on those. The three vdW-DFs use VASP's recommended PAW datasets at 500 eV, and r²SCAN+rVV10 harder ones at 600 eV. The single points have real-space projectors, a dipole correction and on a metal a finer mesh of k-points than the relaxations. Smearing is Gaussian, of 0.15 eV on a metal and otherwise 0.03, and energies are extrapolated to none. At each density, rigid molecules with extended chains were packed from random starts, the learned potential PET-MAD-S with D3 relaxed and varied the best of those, and DFT relaxed the lowest few. The free molecule is the lowest of up to four conformers, with its chain extended. Further searches started with a ring lying flat on the face, and at each density also with an upright molecule beside it. That one had to stay bound to the face. The face is a ferromagnet, with collinear spins.", "known_errors": "This kind of calculation missed our marks against measured monolayers, each of which was compared at its measured density, or else at the one with the lowest energy per molecule. For 33 layers the change of work function was off by 0.5 to 0.6 eV (69 to 87%, by the functional), mostly too negative, which is about as poor as guessing one value. Only 8 of those were measured from a clean face, and there rev-vdW-DF2 was off by 0.4 eV (56%). The tilts of 22 were off by 23° (109%), mostly too large. The thicknesses of 13 were off by 18%, and the densities of 18 by 19%, both mostly too small. The energies are unchecked. A second, harder search of 55 random layers found a packing over 0.1 eV lower for 3 of them, by up to 0.3 eV (16%). It moved their changes of work function, which depend strongly on the packing, by about 0.14 eV (12%) on average, and by up to 1.6 eV. Finer k-points moved 16 layers' energies by at most 0.02 eV (0.3% on average). The layer is a perfect crystal with at most three molecules in its cell, on a flat face. So small a cell can space the heads unevenly, which overstates a layer's crowding. A real layer has disordered chains, domains and pinholes, and may rebuild the face, as thiolates do on Cu, Ag and Au by binding adatoms. The search started from the stated form of the head, with acidic protons free to move, so another form may be lower. No barrier to forming the layer, or to its falling apart, was calculated. The energies leave out the entropy that a gas loses on binding, and any solvent, so they don't by themselves say which density forms. ", "face": {"name": "bare Co(0001)", "made": "The slab was cut from the bulk crystal, with 4 atomic layers. The lowest 2 are held at the bulk's places. It keeps the lattice constants of r²SCAN+rVV10, and was relaxed again in each layer's own cell."}, "molecule": {"formula": "C₈H₆", "smiles": "C#Cc1ccccc1", "R": "phenyl"}, "equation": "R–C≡CH → RCC* + ½ H₂", "notation": "* marks what is on the face, and a negative energy is downhill from the clean face and the gas. A tilt is from the face's normal, and the thickness runs from the clean face's highest atom to each molecule's highest, both other than H, and is averaged over the cell's molecules. The change of work function is that of the vacuum level over the face, against that under the slab. The change of moment is the whole cell's spin less the clean slab's, and is uncertain by about 0.2 μB, a third of a thiolate's.", "layers": [{"molecules_per_nm²": 4.76, "area_per_molecule_Å²": 21.0, "molecules_in_the_cell": 2, "k_points": "5×8, and 4×6 in r²SCAN+rVV10", "energy_of_the_equation_per_molecule_eV": {"rev-vdW-DF2": -2.38, "r²SCAN+rVV10": -2.28, "optB88-vdW": -2.34, "BEEF-vdW": -1.51}, "energy_per_area_in_rev-vdW-DF2_eV_per_nm²": -11.3, "change_of_work_function_eV": {"rev-vdW-DF2": -1.39, "r²SCAN+rVV10": -1.39, "optB88-vdW": -1.32, "BEEF-vdW": -1.16}, "change_of_moment_per_molecule_μB": {"rev-vdW-DF2": -1.9, "r²SCAN+rVV10": -0.7, "optB88-vdW": -2.0, "BEEF-vdW": -1.5}, "work_function_of_the_clean_slab_eV": {"rev-vdW-DF2": 5.23, "r²SCAN+rVV10": 5.14, "optB88-vdW": 5.23, "BEEF-vdW": 5.14}, "tilt_of_each_tail_degrees": [14, 14], "thickness_Å": 5.8, "each_molecule's_bonds_to_the_face_Å": ["C–Co 1.81, C–Co 1.88, C–Co 1.90, C–Co 2.00, C–Co 2.09, C–Co 2.34", "C–Co 1.81, C–Co 1.88, C–Co 1.90, C–Co 2.00, C–Co 2.09, C–Co 2.35"], "packings_relaxed_with_the_potential": 69, "DFT's_other_packings_above_it_eV_per_molecule": [0.04, 0.06]}, {"molecules_per_nm²": 3.81, "area_per_molecule_Å²": 26.3, "molecules_in_the_cell": 2, "k_points": "5×7, and 4×5 in r²SCAN+rVV10", "energy_of_the_equation_per_molecule_eV": {"rev-vdW-DF2": -2.43, "r²SCAN+rVV10": -2.38, "optB88-vdW": -2.35, "BEEF-vdW": -1.6}, "energy_per_area_in_rev-vdW-DF2_eV_per_nm²": -9.2, "change_of_work_function_eV": {"rev-vdW-DF2": -1.15, "r²SCAN+rVV10": -1.21, "optB88-vdW": -1.13, "BEEF-vdW": -0.96}, "change_of_moment_per_molecule_μB": {"rev-vdW-DF2": -1.6, "r²SCAN+rVV10": -0.5, "optB88-vdW": -1.6, "BEEF-vdW": -1.1}, "work_function_of_the_clean_slab_eV": {"rev-vdW-DF2": 5.23, "r²SCAN+rVV10": 5.11, "optB88-vdW": 5.24, "BEEF-vdW": 5.14}, "tilt_of_each_tail_degrees": [28, 26], "thickness_Å": 5.3, "each_molecule's_bonds_to_the_face_Å": ["C–Co 1.82, C–Co 1.94, C–Co 1.95, C–Co 2.05, C–Co 2.12, C–Co 2.12", "C–Co 1.81, C–Co 1.94, C–Co 1.95, C–Co 2.08, C–Co 2.11, C–Co 2.17"], "packings_relaxed_with_the_potential": 72, "DFT's_other_packings_above_it_eV_per_molecule": [0.06, 0.07, 0.1]}, {"molecules_per_nm²": 3.17, "area_per_molecule_Å²": 31.5, "molecules_in_the_cell": 2, "k_points": "4×7, and 3×5 in r²SCAN+rVV10", "energy_of_the_equation_per_molecule_eV": {"rev-vdW-DF2": -2.47, "r²SCAN+rVV10": -2.27, "optB88-vdW": -2.21, "BEEF-vdW": -1.19}, "energy_per_area_in_rev-vdW-DF2_eV_per_nm²": -7.8, "change_of_work_function_eV": {"rev-vdW-DF2": -1.32, "r²SCAN+rVV10": -1.42, "optB88-vdW": -1.3, "BEEF-vdW": -1.13}, "change_of_moment_per_molecule_μB": {"rev-vdW-DF2": -2.0, "r²SCAN+rVV10": -1.0, "optB88-vdW": -2.0, "BEEF-vdW": -1.7}, "work_function_of_the_clean_slab_eV": {"rev-vdW-DF2": 5.23, "r²SCAN+rVV10": 5.12, "optB88-vdW": 5.24, "BEEF-vdW": 5.14}, "tilt_of_each_tail_degrees": [84, 18], "thickness_Å": 4.0, "each_molecule's_bonds_to_the_face_Å": ["C–Co 1.86, C–Co 2.00, C–Co 2.01, C–Co 2.03, C–Co 2.05, C–Co 2.08, C–Co 2.09, C–Co 2.13, C–Co 2.18, C–Co 2.33, C–Co 2.33, C–Co 2.39, C–Co 2.39", "C–Co 1.81, C–Co 1.93, C–Co 1.95, C–Co 2.03, C–Co 2.18, C–Co 2.24"], "packings_relaxed_with_the_potential": 53, "DFT's_other_packings_above_it_eV_per_molecule": [0.03, 0.05, 0.07, 0.15], "doubts": ["Some of these results are doubtful; see the notes after them."], "notes_on_the_results": {"doubts": ["A ring has leant over, and binds the metal through its own carbons, so its values are unlike an upright layer's, which in BEEF-vdW is often the lower."]}}], "between_the_densities": {"molecules_per_nm²_with_the_lowest_energy_per_molecule": {"rev-vdW-DF2": 3.17, "r²SCAN+rVV10": 3.81, "optB88-vdW": 3.81, "BEEF-vdW": 3.81}, "one_density_is_within_0.05_eV_of_the_lowest_in_every_method": true, "energy_of_each_added_molecule_eV": {"from 3.17 to 3.81 per nm²": {"rev-vdW-DF2": -2.2, "r²SCAN+rVV10": -3.0, "optB88-vdW": -3.0, "BEEF-vdW": -3.6}, "from 3.81 to 4.76 per nm²": {"rev-vdW-DF2": -2.2, "r²SCAN+rVV10": -1.9, "optB88-vdW": -2.3, "BEEF-vdW": -1.1}}, "note": "An added molecule's energy is a small difference between two layers, which magnifies their errors several times."}, "structure_of_one_layer": {"molecules_per_nm²": 4.76, "cell_Å": [[-0.0, 8.533, 0.0], [-4.927, 0.0, 0.0], [0.0, 0.0, 30.0]], "atoms_Å": ["Co -2.46 1.42 1.00 held", "Co -1.23 0.71 3.00 held", "Co -2.46 1.44 5.00", "Co -1.18 0.70 6.96", "Co -3.69 3.56 1.00 held", "Co -2.46 2.84 3.00 held", "Co -3.67 3.55 5.04", "Co -2.46 2.94 7.25", "Co 0.00 1.42 1.00 held", "Co -3.69 0.71 3.00 held", "Co -0.00 1.43 5.00", "Co -3.75 0.71 6.95", "Co -1.23 3.56 1.00 held", "Co 0.00 2.84 3.00 held", "Co -1.25 3.55 5.05", "Co 0.01 2.87 6.93", "Co -2.46 5.69 1.00 held", "Co -1.23 4.98 3.00 held", "Co -2.46 5.71 5.00", "Co -1.18 4.97 6.96", "Co -3.69 7.82 1.00 held", "Co -2.46 7.11 3.00 held", "Co -3.67 7.82 5.04", "Co -2.46 7.21 7.25", "Co 0.00 5.69 1.00 held", "Co -3.69 4.98 3.00 held", "Co -0.00 5.70 5.00", "Co -3.75 4.98 6.95", "Co -1.23 7.82 1.00 held", "Co 0.00 7.11 3.00 held", "Co -1.25 7.82 5.05", "Co 0.01 7.14 6.93", "C -2.48 5.64 8.17", "C -2.25 4.37 8.64", "C -2.07 3.99 10.06", "C -1.05 3.12 10.47", "C -0.87 2.84 11.83", "C -1.72 3.41 12.78", "C -2.75 4.26 12.37", "C -2.92 4.56 11.02", "H -0.38 2.68 9.72", "H -0.07 2.17 12.14", "H -1.58 3.17 13.84", "H -3.42 4.70 13.11", "H -3.71 5.24 10.70", "C -2.48 1.38 8.17", "C -2.25 0.10 8.64", "C -2.06 -0.28 10.06", "C -1.05 -1.15 10.48", "C -0.87 -1.43 11.83", "C -1.72 -0.86 12.78", "C -2.74 -0.00 12.38", "C -2.91 0.30 11.03", "H -0.38 -1.60 9.73", "H -0.07 -2.10 12.15", "H -1.59 -1.09 13.84", "H -3.41 0.45 13.11", "H -3.70 0.98 10.70"]}, "run_times": ["rev-vdW-DF2 relaxation of a molecule in VASP, with the learned potential PET-MAD-S choosing the steps (14 atoms): 182 s on 32 vCPUs (AMD EPYC).", "single points of a molecule in VASP, in rev-vdW-DF2, optB88-vdW, BEEF-vdW (14 atoms): 249 s on 32 vCPUs (AMD EPYC).", "single points of a molecule in VASP, in r²SCAN+rVV10 (14 atoms): 200 s on 32 vCPUs (AMD EPYC).", "rev-vdW-DF2 relaxation of a molecule in VASP, with the learned potential PET-MAD-S choosing the steps (2 atoms): 160 s on 8 vCPUs (AMD EPYC).", "single points of a molecule in VASP, in rev-vdW-DF2, optB88-vdW, BEEF-vdW (2 atoms): 206 s on 8 vCPUs (AMD EPYC).", "single points of a molecule in VASP, in r²SCAN+rVV10 (2 atoms): 183 s on 8 vCPUs (AMD EPYC).", "search over packings with the learned potential PET-MAD-S and D3, 5 runs (58 to 74 atoms): 338 to 443 s each on 32 vCPUs (AMD EPYC, Intel Xeon).", "rev-vdW-DF2 relaxation in VASP, with the learned potential PET-MAD-S choosing the steps, 8 runs (58 to 74 atoms): 3,119 to 8,153 s each on 32 vCPUs (AMD EPYC, Intel Xeon).", "rev-vdW-DF2 relaxation in VASP, with the learned potential PET-MAD-S choosing the steps, 16 runs (24 to 48 atoms): 1,993 to 9,720 s each on 16 vCPUs (AMD EPYC, Intel Xeon).", "single points in VASP, in rev-vdW-DF2, optB88-vdW, BEEF-vdW, with spin, 18 runs (24 to 74 atoms): 2,243 to 12,127 s each on 32 vCPUs (AMD EPYC, Intel Xeon).", "single points in VASP, in r²SCAN+rVV10, with spin, 6 runs (32 to 74 atoms): 8,626 to 17,766 s each on 32 vCPUs (AMD EPYC, Intel Xeon).", "search over packings with the learned potential PET-MAD-S and D3, 2 runs (37 atoms): 194 to 234 s each on 16 vCPUs (Intel Xeon)."]}